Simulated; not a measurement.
{"material": "Cmcm VB(010) on P4/nmm SnO(001)", "family": "metals on semiconductors and insulators", "design": {"substrate": "SnO", "film": "VB", "fit": 1}, "method": "One abrupt interface between two stoichiometric slabs in vacuum, at 0 K, with the film strained to the substrate. Indices are on the axes of each space group's standard setting. Each crystal was relaxed beforehand in r²SCAN+rVV10 in VASP. The learned potential PET-MAD ranked its faces and endings, and with D3 chose the arrangement, and but for magnetic metals and some other magnets set the film's thinning and inner displacements and each slab's far face, which DFT holds as they are. r²SCAN+rVV10 in our DFT code (PAW, 480 eV, dipole correction) relaxed up to 6 Å on each side of the interface, and the same atoms of each slab alone, for up to three pairs of endings. The values are those of the pair with the highest work of separation less the cost of its two cuts, which is the potential's less what the bare slabs gain in DFT. Band edges are those of the unstrained bulk crystals in HSE06, plus any spin–orbit shift from r²SCAN in VASP, lined up by the atoms' potentials in each slab's middle, and followed to the interface along any field there.", "check_against_measurements": {"summary": "The barriers were compared with published measurements on 249 pairs, whatever face was measured and with a pair's two barriers related by its measured gap, and were 0.45 eV off for electrons and 0.53 for holes (root mean square), with the largest misses on wide gaps. Their differences between two substrates under one metal beat predicting none, though for electrons only narrowly without the gaps of over 5 eV, but those between two metals on one substrate didn't: they were 0.44 eV off against 0.38, though 70% of those measured at 0.2 eV or more had the right sign. The works were compared with those of 62 pairs, mostly from liquid drops on ceramics or glass and then raised by 28% (the median by which the solid metals' calculated surface energies exceed their liquids' measured surface tensions), and were 0.76 J/m² too high on average, most of all on nitrides, SiC and diamond, and their differences were worse than predicting none (1.04 against 0.54 J/m²). The dipole is unchecked. Where two metals' barriers were calculated to differ by 0.65 eV or more, the measured difference was typically a third of that, so a ranking of metals is the calculation's, and may not hold in real contacts. The 25 electron barriers that were calculated at 0.6 eV or less, with 1.5 eV or more for holes, were 0.5 eV too low on average. About a fifth of the library was added after this comparison: most of its magnets, ordered alloys and semimetals, every crystal of over 24 atoms, and those with Pr, Nd or a noble gas. Eleven electron barriers with those metals, seven of them Cr's, were then 0.77 eV off, or 0.43 without Cr on BN, which was 2.2 eV too low. Three more were stopped unfinished.", "properties": {"electron barrier": {"bar": "missed, with an error in a change of substrate of 0.63 eV, against a bar of 0.40 and 1.31 for predicting no change", "least_change_taken_as_resolved": "0.65 eV"}, "hole barrier": {"bar": "missed, with an error in a change of substrate of 0.80 eV, against a bar of 0.40 and 1.71 for predicting no change", "least_change_taken_as_resolved": "0.8 eV"}}, "failed": {"a barrier's change between two metals on one substrate": "an error of 0.44 eV, against a bar of 0.40 and 0.38 for predicting no change", "work of separation": "an error in a change of 1.04 J/m², against a bar of 0.45 and 0.54 for predicting no change"}}, "known_limit": "Against measurements of liquid metals on crystals with a gap, this method's works of separation did worse than predicting no change. They are those of ideal, clean faces, and can be many times the measured ones, above all on diamond, SiC and nitrides.", "warnings": ["Nothing tests how far the two crystals would react in time, or whether this interface could be grown. Other faces, endings or oxygen contents can give very different values."], "caution": "Some of these results are doubtful; see the notes after them.", "substrate": {"formula": "SnO", "space_group": "P4/nmm", "lattice_lengths_A": [3.797, 3.797, 4.771], "face": "(001)", "cells_in_the_ending": 1, "outer_planes_before_relaxing": "Sn, O₂ at 1.2 Å, Sn at 2.3 Å", "on_the_relaxed_bare_face": "each element's outermost atom lies at a depth of 0.0 Å for Sn and 1.2 Å for O", "hse06_gap_eV": 0.24, "r2scan_rvv10_gap_without_spin_orbit_coupling_eV": -0.01, "spin_orbit_coupling_included": true, "bare_ionisation_energy_eV": 4.37, "bare_electron_affinity_eV": 4.13}, "film": {"formula": "VB", "space_group": "Cmcm", "lattice_lengths_A": [3.031, 7.999, 2.955], "face": "(010)", "cells_in_the_ending": 1, "outer_planes_before_relaxing": "V, B at 0.7 Å, B at 1.7 Å, V at 2.4 Å", "on_the_relaxed_bare_face": "each element's outermost atom lies at a depth of 0.0 Å for V and 0.6 Å for B", "note": "The lattice lengths are the unstrained crystal's, and the bare levels the strained film's.", "bare_work_function_eV": 3.99}, "fit": "8 cells of VB(010) on 5 of SnO(001), with [10-1] along [120], in 72.1 Å² and 196 atoms; the film is strained by +1.6% and −0.9% in the plane and +0.1% along its normal", "values": {"electron_barrier_eV": 0.2, "hole_barrier_eV": 0.05, "work_of_separation_J_per_m2": 1.63, "shortest_distance_across_A": 2.53, "interface_dipole_eV": -0.34}, "standard_errors": {"electron_barrier_eV": 0.2, "hole_barrier_eV": 0.2, "interface_dipole_eV": 0.2}, "definitions": {"electron_barrier_eV": "The substrate's conduction edge less the Fermi level.", "hole_barrier_eV": "The Fermi level less the substrate's valence edge.", "work_of_separation_J_per_m2": "The energy to part the interface into two relaxed slabs, with the film still strained.", "shortest_distance_across_A": "The shortest distance between an atom of the substrate and one of the film.", "interface_dipole_eV": "How far joining raises the film's levels against the substrate's, from where a common vacuum level puts them.", "standard_errors": "Rough allowances for tied endings, a field in a slab, charge in r²SCAN's bands or a semimetal's gap on the k-mesh. They aren't statistical, and leave out the method's own error."}, "search": ["the learned potential PET-MAD, with D3's dispersion, relaxed 32 placings of 2 pairs of endings, and has a work of separation of 1.66 J/m² for this one", "SnO ends, before relaxing and in one cell of its face, in Sn, O₂ at 1.2 Å, Sn at 2.3 Å", "VB ends, before relaxing and in one cell of its face, in V, B at 0.7 Å, B at 1.7 Å, V at 2.4 Å"], "other_endings": ["in the same DFT with VB ending in B, V at 0.7 Å, V at 2.3 Å, B at 3.0 Å, which ranks 1.01 J/m² behind: electron barrier −0.18 eV, hole barrier 0.43 eV, dipole +1.42 eV and work of separation 0.91 J/m², with a bare work function of 5.36 eV for VB and B–Sn nearest across (its joined cell's furthest atom, of O, moved 0.23 Å; less sure, for charge in r²SCAN's own bands and a negative barrier)"], "bonding": "shortest distance across 2.53 Å (B–Sn, the film's atom first); contacts within 1.17 times their covalent radii and 0.7 Å of both atoms' shortest: B–Sn 1.4 per nm² at 2.53 Å, V–Sn 13.9 per nm² at 2.72–3.21 Å", "structure": {"cell_A": [[3.797, 7.594, 0.0], [-7.594, 3.797, 0.0], [0.0, 0.0, 48.0]], "symbols": "Sn O O Sn Sn O O Sn Sn O O Sn Sn O O Sn Sn O O Sn Sn O O Sn Sn O O Sn Sn O O Sn Sn O O Sn Sn O O Sn Sn O O Sn Sn O O Sn Sn O O Sn Sn O O Sn Sn O O Sn Sn O O Sn Sn O O Sn Sn O O Sn Sn O O Sn Sn O O Sn Sn O O Sn Sn O O Sn Sn O O Sn Sn O O Sn Sn O O Sn V B B V V B B V V B B V V B B V V B B V V B B V V B B V V B B V V B B V V B B V V B B V V B B V V B B V V B B V V B B V V B B V V B B V V B B V V B B V V B B V V B B V V B B V V B B V V B B V", "substrate_atoms": 100, "positions_from_the_learned_potential_A": [[-3.8, 5.7, 6.86], [-3.8, 3.8, 8.02], [-1.9, 5.7, 8.02], [-1.9, 3.8, 9.18], [-3.8, 5.7, 11.77], [-3.8, 3.8, 12.92], [-1.9, 5.7, 12.92], [-1.9, 3.8, 14.07], [-3.8, 5.7, 16.54], [-3.8, 3.8, 17.69], [-1.9, 5.7, 17.69], [-1.9, 3.8, 18.84], [-3.8, 5.7, 21.31], [-3.8, 3.8, 22.46], [-1.9, 5.7, 22.46], [-1.9, 3.8, 23.61], [-3.87, 5.78, 26.35], [-3.87, 3.8, 27.29], [-1.91, 5.69, 27.33], [-1.89, 3.78, 28.41], [-3.8, 9.5, 6.86], [-3.8, 7.6, 8.02], [-1.9, 9.5, 8.02], [-1.9, 7.6, 9.18], [-3.8, 9.49, 11.77], [-3.8, 7.59, 12.92], [-1.9, 9.49, 12.92], [-1.9, 7.59, 14.07], [-3.8, 9.49, 16.54], [-3.8, 7.59, 17.69], [-1.9, 9.49, 17.69], [-1.9, 7.59, 18.84], [-3.8, 9.49, 21.31], [-3.8, 7.59, 22.46], [-1.9, 9.49, 22.46], [-1.9, 7.59, 23.61], [-3.78, 9.4, 26.28], [-3.82, 7.61, 27.7], [-1.86, 9.38, 27.38], [-1.77, 7.56, 28.55], [-0.0, 1.9, 6.86], [-0.01, 0.0, 8.02], [-5.7, 5.7, 8.02], [-5.7, 3.8, 9.18], [-0.0, 1.9, 11.77], [0.0, 0.0, 12.92], [-5.7, 5.7, 12.92], [-5.7, 3.8, 14.07], [-0.0, 1.9, 16.54], [0.0, 0.0, 17.69], [-5.7, 5.7, 17.69], [-5.7, 3.8, 18.84], [-0.0, 1.9, 21.31], [0.0, 0.0, 22.46], [-5.7, 5.7, 22.46], [-5.7, 3.8, 23.61], [0.1, 1.9, 26.23], [-3.7, 11.33, 27.33], [-5.74, 5.73, 27.66], [-5.67, 3.7, 28.52], [-0.0, 5.7, 6.86], [-0.01, 3.8, 8.02], [1.89, 5.7, 8.02], [1.89, 3.8, 9.18], [-0.0, 5.7, 11.77], [-0.0, 3.8, 12.92], [1.9, 5.7, 12.92], [1.9, 3.8, 14.07], [-0.0, 5.7, 16.54], [-0.0, 3.8, 17.69], [1.9, 5.7, 17.69], [1.9, 3.8, 18.84], [-0.0, 5.7, 21.31], [-0.0, 3.8, 22.46], [1.9, 5.7, 22.46], [1.9, 3.8, 23.61], [0.02, 5.69, 26.15], [-0.02, 3.82, 27.32], [1.9, 5.74, 27.36], [1.79, 3.89, 28.67], [-3.8, 1.9, 6.86], [-0.01, 7.6, 8.02], [-1.9, 1.9, 8.02], [1.89, 7.6, 9.18], [-0.0, 9.49, 11.77], [-0.0, 7.59, 12.92], [-1.9, 1.9, 12.92], [1.9, 7.59, 14.07], [-0.0, 9.49, 16.54], [-0.0, 7.59, 17.69], [-1.9, 1.9, 17.69], [1.9, 7.59, 18.84], [-0.0, 9.49, 21.31], [-0.0, 7.59, 22.46], [-1.9, 1.9, 22.46], [1.9, 7.59, 23.61], [-0.01, 9.47, 26.12], [0.06, 7.58, 27.28], [-1.86, 1.9, 27.22], [1.92, 7.62, 28.41], [-2.94, 4.91, 41.14], [-1.99, 6.81, 40.58], [-1.52, 5.39, 39.57], [-0.57, 7.29, 38.89], [-1.52, 5.39, 37.25], [-3.42, 6.34, 36.58], [-2.94, 4.92, 35.58], [-1.99, 6.82, 34.91], [-2.94, 4.91, 33.27], [-1.99, 6.82, 32.6], [-1.49, 5.39, 31.6], [-0.61, 7.33, 30.94], [-1.04, 8.71, 41.14], [-3.89, 3.01, 40.58], [0.38, 9.19, 39.57], [-2.47, 3.49, 38.89], [0.38, 9.19, 37.25], [-1.52, 10.14, 36.58], [-1.04, 8.71, 35.58], [-3.89, 3.02, 34.91], [-1.05, 8.72, 33.27], [-3.89, 3.02, 32.58], [0.37, 9.2, 31.59], [-2.45, 3.51, 30.96], [-1.99, 2.07, 41.14], [-1.04, 3.96, 40.58], [-0.57, 2.54, 39.57], [0.38, 4.44, 38.89], [-0.57, 2.54, 37.25], [-2.47, 3.49, 36.58], [-1.99, 2.07, 35.58], [-1.04, 3.97, 34.91], [-1.99, 2.07, 33.27], [-1.03, 3.96, 32.59], [-0.57, 2.52, 31.59], [0.42, 4.38, 30.93], [0.85, 3.02, 41.14], [1.8, 4.91, 40.58], [-5.32, 7.29, 39.57], [-4.37, 9.19, 38.89], [-5.32, 7.29, 37.25], [0.38, 4.44, 36.58], [0.85, 3.02, 35.58], [1.8, 4.91, 34.91], [0.86, 3.01, 33.27], [1.8, 4.91, 32.59], [-5.29, 7.28, 31.63], [-4.4, 9.2, 30.96], [-0.09, 5.86, 41.14], [0.86, 7.76, 40.58], [1.33, 6.34, 39.57], [2.28, 8.24, 38.89], [1.33, 6.34, 37.25], [-0.57, 7.29, 36.58], [-0.09, 5.87, 35.58], [0.85, 7.76, 34.91], [-0.1, 5.86, 33.27], [0.84, 7.76, 32.59], [1.3, 6.33, 31.6], [2.26, 8.21, 30.96], [2.75, 6.81, 41.14], [-0.09, 1.12, 40.58], [-3.42, 11.09, 39.57], [-6.26, 5.39, 38.89], [-3.42, 11.09, 37.25], [2.28, 8.24, 36.58], [2.75, 6.81, 35.58], [-0.09, 1.12, 34.91], [2.75, 6.81, 33.27], [-0.1, 1.11, 32.58], [-3.43, 11.09, 31.59], [-6.26, 5.39, 30.95], [-5.79, 3.96, 41.14], [-4.84, 5.86, 40.58], [-4.37, 4.44, 39.57], [-3.42, 6.34, 38.89], [-4.37, 4.44, 37.25], [-6.27, 5.39, 36.58], [-5.79, 3.97, 35.58], [-4.84, 5.86, 34.91], [-5.79, 3.97, 33.26], [-4.83, 5.86, 32.59], [-4.35, 4.45, 31.59], [-3.38, 6.34, 30.97], [-3.89, 7.76, 41.14], [-2.94, 9.66, 40.58], [-2.47, 8.24, 39.57], [-1.52, 10.14, 38.89], [-2.47, 8.24, 37.25], [-4.37, 9.19, 36.58], [-3.89, 7.76, 35.58], [-2.94, 9.66, 34.91], [-3.89, 7.77, 33.28], [-2.95, 9.67, 32.59], [-2.49, 8.26, 31.61], [-1.53, 10.16, 30.94]], "relaxed_positions_A": [[-3.8, 5.7, 6.86], [-3.8, 3.8, 8.02], [-1.9, 5.7, 8.02], [-1.9, 3.8, 9.18], [-3.8, 5.7, 11.77], [-3.8, 3.8, 12.92], [-1.9, 5.7, 12.92], [-1.9, 3.8, 14.07], [-3.8, 5.7, 16.54], [-3.8, 3.8, 17.69], [-1.9, 5.7, 17.69], [-1.9, 3.8, 18.84], [-3.8, 5.7, 21.31], [-3.8, 3.8, 22.46], [-1.9, 5.7, 22.46], [-1.9, 3.8, 23.61], [-3.77, 5.78, 26.13], [-3.77, 3.79, 27.23], [-1.91, 5.7, 27.33], [-1.88, 3.77, 28.3], [-3.8, 9.5, 6.86], [-3.8, 7.6, 8.02], [-1.9, 9.5, 8.02], [-1.9, 7.6, 9.18], [-3.8, 9.49, 11.77], [-3.8, 7.59, 12.92], [-1.9, 9.49, 12.92], [-1.9, 7.59, 14.07], [-3.8, 9.49, 16.54], [-3.8, 7.59, 17.69], [-1.9, 9.49, 17.69], [-1.9, 7.59, 18.84], [-3.8, 9.49, 21.31], [-3.8, 7.59, 22.46], [-1.9, 9.49, 22.46], [-1.9, 7.59, 23.61], [-3.8, 9.49, 26.17], [-3.67, 7.64, 27.3], [-1.86, 9.53, 27.4], [-1.86, 7.58, 28.42], [-0.0, 1.9, 6.86], [-0.01, 0.0, 8.02], [-5.7, 5.7, 8.02], [-5.7, 3.8, 9.18], [0.0, 1.9, 11.77], [0.0, 0.0, 12.92], [-5.7, 5.7, 12.92], [-5.7, 3.8, 14.07], [0.0, 1.9, 16.54], [0.0, 0.0, 17.69], [-5.7, 5.7, 17.69], [-5.7, 3.8, 18.84], [0.0, 1.9, 21.31], [0.0, 0.0, 22.46], [-5.7, 5.7, 22.46], [-5.7, 3.8, 23.61], [0.09, 1.95, 26.12], [-3.71, 11.43, 27.31], [-5.62, 5.68, 27.25], [-5.64, 3.87, 28.36], [-0.0, 5.7, 6.86], [-0.01, 3.8, 8.02], [1.89, 5.7, 8.02], [1.89, 3.8, 9.18], [0.0, 5.7, 11.77], [0.0, 3.8, 12.92], [1.9, 5.7, 12.92], [1.9, 3.8, 14.07], [0.0, 5.7, 16.54], [0.0, 3.8, 17.69], [1.9, 5.7, 17.69], [1.9, 3.8, 18.84], [0.0, 5.7, 21.31], [0.0, 3.8, 22.46], [1.9, 5.7, 22.46], [1.9, 3.8, 23.61], [0.04, 5.65, 26.12], [-0.14, 3.78, 27.17], [1.92, 5.88, 27.14], [2.29, 3.51, 29.14], [-3.8, 1.9, 6.86], [-0.01, 7.6, 8.02], [-1.9, 1.9, 8.02], [1.89, 7.6, 9.18], [0.0, 9.49, 11.77], [0.0, 7.59, 12.92], [-1.9, 1.9, 12.92], [1.9, 7.59, 14.07], [0.0, 9.49, 16.54], [0.0, 7.59, 17.69], [-1.9, 1.9, 17.69], [1.9, 7.59, 18.84], [0.0, 9.49, 21.31], [0.0, 7.59, 22.46], [-1.9, 1.9, 22.46], [1.9, 7.59, 23.61], [-0.03, 9.47, 26.11], [-0.05, 7.59, 27.27], [-1.92, 1.83, 27.21], [1.92, 7.58, 28.31], [-2.97, 4.92, 41.17], [-2.02, 6.82, 40.61], [-1.55, 5.4, 39.6], [-0.6, 7.29, 38.92], [-1.55, 5.4, 37.28], [-3.45, 6.35, 36.61], [-2.97, 4.92, 35.61], [-2.02, 6.82, 34.94], [-2.96, 4.92, 33.29], [-2.03, 6.83, 32.61], [-1.52, 5.41, 31.64], [-0.67, 7.39, 30.94], [-1.07, 8.72, 41.17], [-3.92, 3.02, 40.61], [0.35, 9.19, 39.6], [-2.5, 3.5, 38.92], [0.35, 9.19, 37.28], [-1.55, 10.14, 36.61], [-1.07, 8.72, 35.61], [-3.92, 3.03, 34.93], [-1.07, 8.72, 33.29], [-3.92, 3.03, 32.56], [0.36, 9.21, 31.61], [-2.45, 3.57, 30.96], [-2.02, 2.07, 41.17], [-1.07, 3.97, 40.61], [-0.6, 2.55, 39.6], [0.35, 4.45, 38.92], [-0.6, 2.55, 37.28], [-2.5, 3.5, 36.61], [-2.02, 2.07, 35.61], [-1.07, 3.97, 34.93], [-2.02, 2.07, 33.26], [-1.06, 3.97, 32.61], [-0.59, 2.52, 31.6], [0.34, 4.35, 30.92], [0.83, 3.02, 41.17], [1.78, 4.92, 40.61], [-5.34, 7.29, 39.6], [-4.39, 9.19, 38.92], [-5.34, 7.3, 37.28], [0.35, 4.45, 36.61], [0.83, 3.02, 35.61], [1.77, 4.92, 34.93], [0.82, 3.01, 33.28], [1.76, 4.92, 32.58], [-5.34, 7.29, 31.67], [-4.43, 9.26, 30.95], [-0.12, 5.87, 41.17], [0.83, 7.77, 40.61], [1.3, 6.34, 39.6], [2.25, 8.24, 38.92], [1.3, 6.35, 37.28], [-0.6, 7.29, 36.61], [-0.12, 5.87, 35.61], [0.82, 7.77, 34.93], [-0.13, 5.88, 33.28], [0.82, 7.77, 32.59], [1.25, 6.33, 31.62], [2.26, 8.13, 30.95], [2.73, 6.82, 41.17], [-0.12, 1.12, 40.61], [-3.45, 11.09, 39.6], [-6.29, 5.4, 38.92], [-3.45, 11.09, 37.28], [2.25, 8.24, 36.61], [2.72, 6.82, 35.61], [-0.12, 1.12, 34.94], [2.72, 6.82, 33.29], [-0.12, 1.11, 32.59], [-3.44, 11.09, 31.65], [-6.27, 5.38, 30.91], [-5.82, 3.97, 41.17], [-4.87, 5.87, 40.61], [-4.39, 4.45, 39.6], [-3.44, 6.35, 38.92], [-4.39, 4.45, 37.28], [-6.29, 5.4, 36.61], [-5.82, 3.97, 35.61], [-4.87, 5.87, 34.93], [-5.82, 3.97, 33.28], [-4.86, 5.86, 32.58], [-4.37, 4.46, 31.61], [-3.4, 6.34, 30.94], [-3.92, 7.77, 41.17], [-2.97, 9.66, 40.61], [-2.5, 8.24, 39.6], [-1.55, 10.14, 38.92], [-2.5, 8.24, 37.28], [-4.39, 9.19, 36.61], [-3.92, 7.77, 35.61], [-2.97, 9.67, 34.94], [-3.93, 7.77, 33.28], [-2.97, 9.67, 32.6], [-2.52, 8.26, 31.64], [-1.56, 10.11, 30.92]], "largest_force_eV_per_A": 0.065}, "notes_on_the_results": {"warnings": ["r²SCAN all but closes SnO's gap, so its edges are less sure.", "The Fermi level has reached r²SCAN's own valence band, whose carriers hold it back, so the barriers are less sure. The edges are read just behind the relaxed atoms.", "The crystals have begun to react or mix, and the values include that. These atoms have lost at least half of their shortest bonds to their own crystal, and are bonded to the other: 1 Sn of SnO (from O to B)."]}, "run_times": ["structure search with the learned potential PET-MAD and D3 (196 atoms): 491 s on 16 vCPUs (AMD EPYC).", "r²SCAN+rVV10 potentials and edges of a bulk crystal in our DFT code (4 atoms): 7 s on 16 vCPUs (Intel Xeon).", "HSE06 band edges of a bulk crystal in our DFT code (4 atoms): 8 s on 16 vCPUs (AMD EPYC).", "r²SCAN+rVV10 relaxation of a slab in our DFT code, 5 runs (96 to 196 atoms): 81 to 753 s each on 16 vCPUs (AMD EPYC).", "r²SCAN+rVV10 single point of a slab in our DFT code, 2 runs (196 atoms): 241 to 319 s each on 60 vCPUs (Intel Xeon).", "r²SCAN+rVV10 single point of a slab in our DFT code, 3 runs (96 to 100 atoms): 65 to 116 s each on 16 vCPUs (AMD EPYC, Intel Xeon)."]}